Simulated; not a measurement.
{"material": "Pbcn W₂C(101) on Fd-3m Ge(111)", "family": "metals on semiconductors and insulators", "design": {"substrate": "Ge", "film": "W2C", "fit": 1}, "method": "One abrupt interface between two stoichiometric slabs in vacuum, at 0 K, with the film strained to the substrate. Indices are on the axes of each space group's standard setting. Each crystal was relaxed beforehand in r²SCAN+rVV10 in VASP. The learned potential PET-MAD ranked its faces and endings, and with D3 chose the arrangement, and but for magnetic metals and some other magnets set the film's thinning and inner displacements and each slab's far face, which DFT holds as they are. r²SCAN+rVV10 in our DFT code (PAW, 480 eV, dipole correction) relaxed up to 6 Å on each side of the interface, and the same atoms of each slab alone, for up to three pairs of endings. The values are those of the pair with the highest work of separation less the cost of its two cuts, which is the potential's less what the bare slabs gain in DFT. Band edges are those of the unstrained bulk crystals in HSE06, plus any spin–orbit shift from r²SCAN in VASP, lined up by the atoms' potentials in each slab's middle, and followed to the interface along any field there.", "check_against_measurements": {"summary": "The barriers were compared with published measurements on 249 pairs, whatever face was measured and with a pair's two barriers related by its measured gap, and were 0.45 eV off for electrons and 0.53 for holes (root mean square), with the largest misses on wide gaps. Their differences between two substrates under one metal beat predicting none, though for electrons only narrowly without the gaps of over 5 eV, but those between two metals on one substrate didn't: they were 0.44 eV off against 0.38, though 70% of those measured at 0.2 eV or more had the right sign. The works were compared with those of 62 pairs, mostly from liquid drops on ceramics or glass and then raised by 28% (the median by which the solid metals' calculated surface energies exceed their liquids' measured surface tensions), and were 0.76 J/m² too high on average, most of all on nitrides, SiC and diamond, and their differences were worse than predicting none (1.04 against 0.54 J/m²). The dipole is unchecked. Where two metals' barriers were calculated to differ by 0.65 eV or more, the measured difference was typically a third of that, so a ranking of metals is the calculation's, and may not hold in real contacts. The 25 electron barriers that were calculated at 0.6 eV or less, with 1.5 eV or more for holes, were 0.5 eV too low on average. About a fifth of the library was added after this comparison: most of its magnets, ordered alloys and semimetals, every crystal of over 24 atoms, and those with Pr, Nd or a noble gas. Eleven electron barriers with those metals, seven of them Cr's, were then 0.77 eV off, or 0.43 without Cr on BN, which was 2.2 eV too low. Three more were stopped unfinished.", "properties": {"electron barrier": {"bar": "missed, with an error in a change of substrate of 0.63 eV, against a bar of 0.40 and 1.31 for predicting no change", "least_change_taken_as_resolved": "0.65 eV"}, "hole barrier": {"bar": "missed, with an error in a change of substrate of 0.80 eV, against a bar of 0.40 and 1.71 for predicting no change", "least_change_taken_as_resolved": "0.8 eV"}}, "failed": {"a barrier's change between two metals on one substrate": "an error of 0.44 eV, against a bar of 0.40 and 0.38 for predicting no change", "work of separation": "an error in a change of 1.04 J/m², against a bar of 0.45 and 0.54 for predicting no change"}}, "known_limit": "Against measurements of liquid metals on crystals with a gap, this method's works of separation did worse than predicting no change. They are those of ideal, clean faces, and can be many times the measured ones, above all on diamond, SiC and nitrides. Our DFT code often warns that a k-mesh, which is shifted off Γ, lacks the crystal's symmetry. For 107 bulk crystals with that warning, the HSE06 gaps were within 0.1 eV of VASP's. Its effect on the slabs is untested.", "warnings": ["Nothing tests how far the two crystals would react in time, or whether this interface could be grown. Other faces, endings or oxygen contents can give very different values."], "caution": "Some of these results are doubtful; see the notes after them.", "substrate": {"formula": "Ge", "space_group": "Fd-3m", "lattice_lengths_A": [5.658, 5.658, 5.658], "face": "(111)", "cells_in_the_ending": 1, "outer_planes_before_relaxing": "Ge, Ge at 0.8 Å", "hse06_gap_eV": 0.67, "r2scan_rvv10_gap_without_spin_orbit_coupling_eV": 0.44, "spin_orbit_coupling_included": true, "bare_ionisation_energy_eV": 4.8, "bare_electron_affinity_eV": 4.13}, "film": {"formula": "W2C", "space_group": "Pbcn", "lattice_lengths_A": [4.705, 6.063, 5.194], "face": "(101)", "cells_in_the_ending": 1, "outer_planes_before_relaxing": "W, W₂ at 1.2 Å, WC₂ at 1.5 Å, W at 1.7 Å (the cut goes through a plane of W₂, and leaves it partly filled, with W)", "on_the_relaxed_bare_face": "each element's outermost atom lies at a depth of 0.0 Å for W and 0.7 Å for C", "note": "The lattice lengths are the unstrained crystal's, and the bare levels the strained film's.", "bare_work_function_eV": 4.28}, "fit": "2 cells of W₂C(101) on 6 of Ge(111), with [10-1] along [1-21], in 83.2 Å² and 174 atoms; the film is strained by −1.0% and −1.1% in the plane and +1.1% along its normal", "values": {"electron_barrier_eV": 0.52, "hole_barrier_eV": 0.15, "work_of_separation_J_per_m2": 3.02, "shortest_distance_across_A": 2.5, "interface_dipole_eV": -0.37}, "standard_errors": {}, "definitions": {"electron_barrier_eV": "The substrate's conduction edge less the Fermi level.", "hole_barrier_eV": "The Fermi level less the substrate's valence edge.", "work_of_separation_J_per_m2": "The energy to part the interface into two relaxed slabs, with the film still strained.", "shortest_distance_across_A": "The shortest distance between an atom of the substrate and one of the film.", "interface_dipole_eV": "How far joining raises the film's levels against the substrate's, from where a common vacuum level puts them."}, "search": ["the learned potential PET-MAD, with D3's dispersion, relaxed 48 placings of 3 pairs of endings, and has a work of separation of 2.97 J/m² for this one", "Ge ends, before relaxing and in one cell of its face, in Ge, Ge at 0.8 Å", "W₂C ends, before relaxing and in one cell of its face, in W, W₂ at 1.2 Å, WC₂ at 1.5 Å, W at 1.7 Å (the cut goes through a plane of W₂, and leaves it partly filled, with W)", "the far face of Ge, away from the interface, is capped with hydrogen, which the count of atoms includes"], "other_endings": ["in the same DFT with W₂C ending in W₂, WC₂ at 0.4 Å, W at 0.6 Å, W₂ at 1.8 Å, which ranks 0.34 J/m² behind: electron barrier 0.57 eV, hole barrier 0.10 eV, dipole −0.14 eV and work of separation 2.60 J/m², with a bare work function of 4.57 eV for W₂C and W–Ge nearest across (its joined cell's furthest atom, of Ge, moved 0.59 Å; less sure, for states deep in a bare slab's gap)", "in the same DFT with W₂C ending in WC₂, W₂ at 0.5 Å, W₂ at 1.7 Å, WC₂ at 2.1 Å (the cut goes through a plane of W₂C₂, and leaves it partly filled, with WC₂), which ranks 0.75 J/m² behind: electron barrier 0.57 eV, hole barrier 0.10 eV, dipole −0.13 eV and work of separation 2.28 J/m², with a bare work function of 4.57 eV for W₂C and C–Ge nearest across (its joined cell's furthest atom, of Ge, moved 1.24 Å; less sure, for states deep in a bare slab's gap and a rearranged joined cell)"], "bonding": "shortest distance across 2.50 Å (W–Ge, the film's atom first); contacts within 1.17 times their covalent radii and 0.7 Å of both atoms' shortest: W–Ge 18.0 per nm² at 2.50–3.11 Å", "structure": {"cell_A": [[0.0, 6.93, 0.0], [-12.002, 0.0, 0.0], [0.0, 0.0, 50.4]], "symbols": "Ge Ge Ge Ge Ge Ge Ge Ge Ge Ge Ge Ge Ge Ge H Ge Ge Ge Ge Ge Ge Ge Ge Ge Ge Ge Ge Ge Ge H Ge Ge Ge Ge Ge Ge Ge Ge Ge Ge Ge Ge Ge Ge H Ge Ge Ge Ge Ge Ge Ge Ge Ge Ge Ge Ge Ge Ge H Ge Ge Ge Ge Ge Ge Ge Ge Ge Ge Ge Ge Ge Ge H Ge Ge Ge Ge Ge Ge Ge Ge Ge Ge Ge Ge Ge Ge H W C C W W W W C C W W W W C C W W W W C C W W W W C C W W W W C C W W W W C C W W W W C C W W W W C C W W W W C C W W W W C C W W W W C C W W W W C C W W W W C C W W W", "substrate_atoms": 90, "positions_from_the_learned_potential_A": [[-5.99, 1.16, 9.1], [-7.99, 2.31, 9.88], [-7.99, 2.31, 12.32], [-7.99, 0.0, 13.15], [-8.0, -0.0, 15.6], [-6.0, 1.15, 16.41], [-6.0, 1.15, 18.86], [-8.0, 2.31, 19.68], [-8.0, 2.31, 22.13], [-8.0, -0.0, 22.95], [-8.06, 6.91, 25.42], [-6.01, 1.16, 26.1], [-6.03, 1.23, 28.5], [-7.98, 2.39, 30.07], [-5.99, 1.16, 7.56], [-7.99, 4.62, 9.1], [-9.99, 5.78, 9.88], [-9.99, 5.78, 12.32], [-10.0, 3.47, 13.15], [-10.0, 3.46, 15.6], [-8.0, 4.62, 16.41], [-8.0, 4.62, 18.86], [-10.0, 5.77, 19.68], [-10.0, 5.77, 22.13], [-10.0, 3.46, 22.95], [-10.03, 3.46, 25.41], [-8.01, 4.57, 26.22], [-7.96, 4.46, 28.67], [-9.88, 5.7, 29.46], [-7.99, 4.62, 7.56], [-1.99, 1.16, 9.1], [-3.99, 2.31, 9.88], [-3.99, 2.31, 12.32], [-3.99, 0.0, 13.15], [-4.0, -0.0, 15.6], [-2.0, 1.15, 16.41], [-2.0, 1.15, 18.86], [-4.0, 2.31, 19.68], [-4.0, 2.31, 22.13], [-4.0, -0.0, 22.95], [-3.98, 6.9, 25.39], [-2.0, 1.15, 26.22], [-2.02, 1.21, 28.65], [-3.87, 2.4, 29.7], [-1.99, 1.16, 7.56], [-3.99, 4.62, 9.1], [-5.99, 5.78, 9.88], [-5.99, 5.78, 12.32], [-5.99, 3.47, 13.15], [-6.0, 3.46, 15.6], [-4.0, 4.62, 16.41], [-4.0, 4.62, 18.86], [-6.0, 5.77, 19.68], [-6.0, 5.77, 22.13], [-6.0, 3.46, 22.95], [-5.99, 3.49, 25.37], [-3.98, 4.6, 26.22], [-3.97, 4.59, 28.67], [-6.01, 5.72, 29.31], [-3.99, 4.62, 7.56], [-9.99, 1.16, 9.1], [-11.99, 2.31, 9.88], [-11.99, 2.31, 12.32], [-12.0, 0.0, 13.15], [0.0, 0.0, 15.6], [-10.0, 1.15, 16.41], [-10.0, 1.15, 18.86], [-12.0, 2.31, 19.68], [-12.0, 2.31, 22.13], [0.0, 0.0, 22.95], [-11.99, 0.01, 25.42], [-10.01, 1.19, 26.35], [-9.9, 1.25, 28.85], [-0.27, 2.57, 29.62], [-9.99, 1.16, 7.56], [-11.99, 4.62, 9.1], [-1.99, 5.78, 9.88], [-1.99, 5.78, 12.32], [-1.99, 3.47, 13.15], [-2.0, 3.46, 15.6], [-0.0, 4.62, 16.41], [-0.0, 4.62, 18.86], [-2.0, 5.77, 19.68], [-2.0, 5.77, 22.13], [-2.0, 3.46, 22.95], [-2.0, 3.45, 25.38], [-0.03, 4.63, 26.22], [-0.04, 4.79, 28.67], [-2.09, 5.91, 29.63], [-11.99, 4.62, 7.56], [-9.9, 0.11, 42.63], [-11.27, 1.58, 42.84], [-9.78, 5.02, 42.69], [-9.87, 3.05, 42.28], [-0.69, 2.81, 42.13], [-11.42, 5.04, 41.21], [-2.38, 5.13, 41.07], [-0.87, 6.5, 41.0], [-2.39, 3.04, 40.87], [-2.39, 0.94, 40.68], [-11.4, 0.98, 40.66], [-0.88, 3.19, 39.43], [-9.88, 3.21, 39.38], [-11.4, 4.64, 39.15], [-9.86, 1.15, 39.15], [-9.85, 6.02, 38.87], [-0.86, 6.08, 38.81], [-11.38, 1.28, 37.67], [-2.38, 1.32, 37.64], [-0.86, 2.72, 37.37], [-2.4, 6.19, 37.37], [-2.38, 4.13, 37.09], [-11.38, 4.17, 37.07], [-0.88, 6.29, 35.9], [-9.86, 6.37, 35.87], [-11.42, 0.83, 35.62], [-9.87, 4.29, 35.62], [-9.88, 2.22, 35.35], [-0.89, 2.28, 35.26], [-11.4, 4.36, 34.17], [-2.44, 4.44, 34.04], [-0.89, 5.83, 33.84], [-2.37, 2.37, 33.74], [-2.48, 0.31, 33.53], [-11.41, 0.35, 33.57], [-0.72, 2.5, 32.35], [-9.91, 2.52, 32.44], [-11.32, 3.96, 31.96], [-9.81, 0.52, 32.03], [-9.82, 5.38, 32.02], [-0.82, 5.35, 31.83], [-11.48, 0.48, 30.86], [-3.9, 0.11, 42.63], [-5.26, 1.58, 42.84], [-3.78, 5.02, 42.69], [-3.87, 3.05, 42.28], [-6.69, 2.81, 42.13], [-5.42, 5.04, 41.21], [-8.38, 5.13, 41.07], [-6.87, 6.5, 41.0], [-8.39, 3.04, 40.87], [-8.39, 0.94, 40.68], [-5.4, 0.98, 40.66], [-6.89, 3.19, 39.43], [-3.88, 3.21, 39.38], [-5.4, 4.64, 39.15], [-3.86, 1.15, 39.15], [-3.85, 6.02, 38.87], [-6.86, 6.08, 38.81], [-5.37, 1.28, 37.67], [-8.38, 1.32, 37.64], [-6.86, 2.72, 37.37], [-8.4, 6.19, 37.37], [-8.38, 4.13, 37.09], [-5.37, 4.17, 37.07], [-6.86, 6.3, 35.94], [-3.84, 6.36, 35.85], [-5.39, 0.83, 35.63], [-3.85, 4.28, 35.6], [-3.84, 2.22, 35.32], [-6.86, 2.28, 35.29], [-5.37, 4.42, 34.14], [-8.38, 4.45, 34.16], [-6.87, 5.86, 33.86], [-8.39, 2.37, 33.85], [-8.45, 0.3, 33.62], [-5.39, 0.36, 33.58], [-6.81, 2.61, 32.45], [-3.97, 2.57, 32.37], [-5.39, 4.05, 31.94], [-3.89, 0.52, 31.96], [-3.82, 5.43, 31.83], [-6.89, 5.44, 31.83], [-5.7, 0.79, 30.93]], "relaxed_positions_A": [[-5.99, 1.16, 9.1], [-7.99, 2.31, 9.88], [-7.99, 2.31, 12.32], [-7.99, 0.0, 13.15], [-8.0, 0.0, 15.6], [-6.0, 1.15, 16.41], [-6.0, 1.15, 18.86], [-8.0, 2.31, 19.68], [-8.0, 2.31, 22.13], [-8.0, 0.0, 22.95], [-8.04, 6.9, 25.42], [-6.0, 1.15, 26.12], [-5.98, 1.29, 28.54], [-7.97, 2.41, 30.08], [-5.99, 1.16, 7.56], [-7.99, 4.62, 9.1], [-9.99, 5.78, 9.88], [-9.99, 5.78, 12.32], [-10.0, 3.47, 13.15], [-10.0, 3.46, 15.6], [-8.0, 4.62, 16.41], [-8.0, 4.62, 18.86], [-10.0, 5.77, 19.68], [-10.0, 5.77, 22.13], [-10.0, 3.46, 22.95], [-10.02, 3.43, 25.39], [-8.01, 4.55, 26.17], [-7.99, 4.48, 28.61], [-9.97, 5.58, 29.47], [-7.99, 4.62, 7.56], [-1.99, 1.16, 9.1], [-3.99, 2.31, 9.88], [-3.99, 2.31, 12.32], [-3.99, 0.0, 13.15], [-4.0, 0.0, 15.6], [-2.0, 1.15, 16.41], [-2.0, 1.15, 18.86], [-4.0, 2.31, 19.68], [-4.0, 2.31, 22.13], [-4.0, 0.0, 22.95], [-3.98, 6.91, 25.39], [-2.0, 1.15, 26.22], [-2.08, 1.18, 28.66], [-3.85, 2.45, 29.74], [-1.99, 1.16, 7.56], [-3.99, 4.62, 9.1], [-5.99, 5.78, 9.88], [-5.99, 5.78, 12.32], [-5.99, 3.47, 13.15], [-6.0, 3.46, 15.6], [-4.0, 4.62, 16.41], [-4.0, 4.62, 18.86], [-6.0, 5.77, 19.68], [-6.0, 5.77, 22.13], [-6.0, 3.46, 22.95], [-5.98, 3.48, 25.37], [-3.97, 4.61, 26.23], [-4.01, 4.65, 28.68], [-6.08, 5.75, 29.33], [-3.99, 4.62, 7.56], [-9.99, 1.16, 9.1], [-11.99, 2.31, 9.88], [-11.99, 2.31, 12.32], [-12.0, 0.0, 13.15], [0.0, 0.0, 15.6], [-10.0, 1.15, 16.41], [-10.0, 1.15, 18.86], [-12.0, 2.31, 19.68], [-12.0, 2.31, 22.13], [0.0, 0.0, 22.95], [-11.99, -0.0, 25.42], [-10.0, 1.15, 26.32], [-9.9, 1.27, 28.81], [-0.41, 2.56, 29.79], [-9.99, 1.16, 7.56], [-11.99, 4.62, 9.1], [-1.99, 5.78, 9.88], [-1.99, 5.78, 12.32], [-1.99, 3.47, 13.15], [-2.0, 3.46, 15.6], [0.0, 4.62, 16.41], [0.0, 4.62, 18.86], [-2.0, 5.77, 19.68], [-2.0, 5.77, 22.13], [-2.0, 3.46, 22.95], [-2.0, 3.45, 25.38], [-0.02, 4.6, 26.19], [-0.1, 4.69, 28.64], [-2.05, 5.88, 29.67], [-11.99, 4.62, 7.56], [-9.87, 0.12, 42.68], [-11.24, 1.59, 42.89], [-9.75, 5.03, 42.74], [-9.84, 3.05, 42.33], [-0.66, 2.82, 42.18], [-11.39, 5.05, 41.25], [-2.35, 5.14, 41.12], [-0.84, 6.51, 41.05], [-2.36, 3.05, 40.92], [-2.36, 0.95, 40.72], [-11.37, 0.99, 40.71], [-0.86, 3.2, 39.47], [-9.86, 3.22, 39.42], [-11.37, 4.65, 39.19], [-9.84, 1.16, 39.2], [-9.83, 6.03, 38.91], [-0.83, 6.09, 38.85], [-11.35, 1.29, 37.72], [-2.35, 1.33, 37.69], [-0.83, 2.73, 37.41], [-2.38, 6.2, 37.42], [-2.35, 4.13, 37.14], [-11.35, 4.18, 37.12], [-0.85, 6.33, 35.95], [-9.84, 6.39, 35.94], [-11.39, 0.86, 35.66], [-9.85, 4.31, 35.66], [-9.85, 2.23, 35.35], [-0.88, 2.3, 35.32], [-11.38, 4.4, 34.21], [-2.41, 4.48, 34.11], [-0.87, 5.88, 33.9], [-2.35, 2.42, 33.78], [-2.47, 0.32, 33.6], [-11.41, 0.43, 33.59], [-0.71, 2.56, 32.46], [-9.89, 2.58, 32.52], [-11.32, 4.03, 32.0], [-9.76, 0.57, 32.09], [-9.79, 5.42, 32.06], [-0.75, 5.5, 31.9], [-11.3, 0.48, 30.82], [-3.87, 0.12, 42.68], [-5.24, 1.59, 42.89], [-3.75, 5.03, 42.74], [-3.84, 3.05, 42.33], [-6.67, 2.82, 42.18], [-5.39, 5.05, 41.25], [-8.35, 5.14, 41.12], [-6.84, 6.51, 41.05], [-8.36, 3.05, 40.92], [-8.36, 0.95, 40.72], [-5.37, 0.99, 40.71], [-6.86, 3.2, 39.47], [-3.86, 3.22, 39.42], [-5.37, 4.65, 39.19], [-3.84, 1.16, 39.2], [-3.83, 6.03, 38.91], [-6.83, 6.09, 38.85], [-5.35, 1.29, 37.72], [-8.35, 1.33, 37.69], [-6.83, 2.73, 37.41], [-8.38, 6.2, 37.42], [-8.35, 4.13, 37.14], [-5.35, 4.18, 37.12], [-6.84, 6.34, 35.98], [-3.83, 6.38, 35.93], [-5.36, 0.86, 35.67], [-3.82, 4.3, 35.64], [-3.8, 2.23, 35.36], [-6.84, 2.3, 35.33], [-5.35, 4.44, 34.17], [-8.36, 4.47, 34.22], [-6.84, 5.87, 33.92], [-8.34, 2.41, 33.88], [-8.43, 0.32, 33.65], [-5.35, 0.39, 33.62], [-6.79, 2.6, 32.46], [-3.91, 2.6, 32.4], [-5.37, 4.07, 31.99], [-3.84, 0.56, 31.97], [-3.83, 5.45, 31.95], [-6.84, 5.48, 31.89], [-5.67, 0.79, 30.97]], "largest_force_eV_per_A": 0.06}, "notes_on_the_results": {"warnings": ["Alone, the slab of Ge has states deep in its gap, as a face that isn't fully reconstructed does. Its bare levels, the dipole and the work may therefore be far from a real surface's, and so may the line-up where the crystals hardly bond."]}, "run_times": ["structure search with the learned potential PET-MAD and D3 (174 atoms): 358 s on 16 vCPUs (AMD EPYC).", "r²SCAN+rVV10 potentials and edges of a bulk crystal in our DFT code (2 atoms): 3 s on 16 vCPUs (AMD EPYC).", "HSE06 band edges of a bulk crystal in our DFT code (2 atoms): 4 s on 16 vCPUs (AMD EPYC).", "r²SCAN+rVV10 relaxation of a slab in our DFT code, 7 runs (84 to 174 atoms): 76 to 927 s each on 16 vCPUs (AMD EPYC).", "r²SCAN+rVV10 single point of a slab in our DFT code, 4 runs (90 to 174 atoms): 135 to 464 s each on 60 vCPUs (AMD EPYC).", "r²SCAN+rVV10 single point of a slab in our DFT code, 3 runs (84 atoms): 62 to 117 s each on 16 vCPUs (AMD EPYC, Intel Xeon)."]}